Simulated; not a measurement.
{"title": "Cl dissolved in AuAl₂, between its sites and at its vacancies", "series": ["Cl in intermetallic compounds, at vacancies", "Cl in intermetallic compounds, between the sites", "Light impurities in AuAl₂, at Al vacancies", "Light impurities in AuAl₂, at Au vacancies", "Light impurities in AuAl₂, between the sites"], "method": "Plane-wave PAW DFT in VASP 6.6.1, in a neutral periodic cell of the ideal crystal, of fixed size, with no spin–orbit coupling. The supercells have no spin, though PBEsol tested the guest's main structures for a moment. The learned potentials PET-MAD-S 1.6 and PET-OMat-S 1.0 proposed structures and shaped the optimiser's steps, and give none of the values. r²SCAN relaxed them with quicker settings: a coarse 2×2×2 k-mesh, a smearing of 0.2 eV, a cutoff of 400 eV, and softer PAW datasets, some with fewer semicore shells. Those also gave the guest's force constants, by central differences with the host held still. Its final energies are single points at 500 eV, with the recommended or harder datasets, on a 5×5×5 mesh in the coarse mesh's density (Harris's energy), extrapolated from a smearing of 0.1 eV to none. For those each structure was given any symmetry that it had within 0.1 Å, and stretched to those datasets' lattice, which was relaxed at 800 eV. r²SCAN+rVV10, PBEsol and RPBE gave single points at those structures on the coarse mesh, stretched to each one's own lattice (for r²SCAN+rVV10 only to first order, by the pressure), and take r²SCAN's correction for the mesh and its force constants. Each relaxed its own gases and elements.", "search": "Each potential relaxed the guest from starts all over the crystal and within 2.8 Å of each vacancy, and shook the lowest forms. Forms with a neighbour of another element in the vacancy, and the guest at that neighbour's site, were also sought. r²SCAN screened the unlike low ones by single points, and relaxed the likeliest. A lower form can be missed, and the guest meets no other defect or guest. Twenty random cases were searched again, harder and from another seed but with the same potentials. They gave no lower interstitial, and one trap that was 0.04 eV lower. ", "definitions": "A solution energy is that of putting one guest atom in the crystal, in the lowest form found, and is positive where that costs energy. It's static unless it has the zero-point energies, of the guest and the gas alone. At a vacancy the guest may take the empty site or lie beside it, and the removed atom joins its own pure element (face-centred cubic Al; face-centred cubic Au), so those energies are lower in a crystal that is poor in that element, and the sites are not for one equilibrium. A binding energy is that gained when an interstitial guest meets a vacancy that is already there. A solubility is the guests per host atom in equilibrium with 1 bar of each named gas, for an ideal gas and guests that don't meet. Above about −2 it only says how far the guest's activity must fall for the solution to be dilute, and any compound that the guest forms with the host would cap it. Values at a temperature count the guest's own harmonic vibrations and its equivalent places, but not the host's vibrations, expansion, melting or changes of phase, which can be worth a decade or two. A relaxation volume is the defect's swelling of the crystal at a fixed shape: the rise in the cell's pressure times its volume, over the bulk modulus for an even scaling of the perfect crystal. A free crystal's can differ much where the crystal is anisotropic or its atoms shift under pressure, and a small one even in sign. The strain energy is roughly what the even swelling would release, and hasn't been taken off.", "known_errors": "We found no sound measurement for this sort of guest and host, so these values are unchecked. In tests, a still finer mesh moved solution and binding energies by up to 0.07 eV (6%) in eight cases, harder datasets at 600 eV by up to 0.04 eV (1%) in six, and a self-consistent density moved five solution energies by up to 0.03 eV (1%). Seventeen metals' vacancies were within 3% of a second program's. The fine mesh's own correction can be 0.6 eV (20 to 60%), so the other methods, which borrow it, aren't wholly independent. The cell's size wasn't tested. Relaxation volumes come from the coarse mesh, and were up to 12% off for five interstitials, and probably about 20% for copper's vacancy, though one doubtful test gave 50%.", "doubts": ["Some of these results are doubtful; see the notes after them."], "host": {"name": "AuAl₂", "structure": "fluorite", "space_group": "Fm-3m (225)", "r²SCAN lattice constants, Å": [6.005, 6.005, 6.005], "r²SCAN bulk modulus, under a uniform stretch with no relaxation, GPa": 119, "supercell": "96 sites, about 12 Å or more from their images", "formation energy, eV per atom": {"r²SCAN": -0.49, "r²SCAN+rVV10": -0.47, "PBEsol": -0.46, "RPBE": -0.42}, "r²SCAN mean Bader charges, e": {"Au": -3.61, "Al": 1.81}}, "forms": {"as an interstitial": {"solution energy, eV": {"from Cl₂ gas": {"static": {"r²SCAN": 2.24, "r²SCAN+rVV10": 2.11, "PBEsol": 2.2, "RPBE": 2.51}, "with zero-point energies": {"r²SCAN": 2.25, "r²SCAN+rVV10": 2.12, "PBEsol": 2.21, "RPBE": 2.52}}, "from HCl, leaving H₂": {"static": {"r²SCAN": 3.21, "r²SCAN+rVV10": 3.08, "PBEsol": 3.14, "RPBE": 3.42}, "with zero-point energies": {"r²SCAN": 3.19, "r²SCAN+rVV10": 3.06, "PBEsol": 3.11, "RPBE": 3.4}}}, "agreement": "r²SCAN, r²SCAN+rVV10, PBEsol and RPBE put the static solution energy from Cl₂ gas from 2.11 to 2.51 eV, a spread of 18% of r²SCAN's value.", "log₁₀ of the solubility in this form": {"under Cl₂": {"100 °C": {"r²SCAN": -33.9, "r²SCAN+rVV10": -32.2, "PBEsol": -33.3, "RPBE": -37.5}, "400 °C": {"r²SCAN": -20.2, "r²SCAN+rVV10": -19.3, "PBEsol": -19.9, "RPBE": -22.2}, "800 °C": {"r²SCAN": -13.8, "r²SCAN+rVV10": -13.2, "PBEsol": -13.6, "RPBE": -15.0}}, "under HCl and H₂": {"100 °C": {"r²SCAN": -47.2, "r²SCAN+rVV10": -45.4, "PBEsol": -46.1, "RPBE": -49.9}, "400 °C": {"r²SCAN": -27.8, "r²SCAN+rVV10": -26.8, "PBEsol": -27.2, "RPBE": -29.3}, "800 °C": {"r²SCAN": -18.7, "r²SCAN+rVV10": -18.1, "PBEsol": -18.3, "RPBE": -19.6}}}, "r²SCAN's lowest form": {"form": "The guest lies 0.87 Å from the nearest site, which is one of Au. Site with no atom of its own within 0.7 Å: Au (0.9 Å from the guest). An atom of Au (3.2 Å from the guest) lies off the sites, or shares one.", "guest's nearest atoms' distances, Å": {"Al": [2.54, 2.54, 2.54, 2.54], "Au": [3.2]}, "guest's Bader charge, e": -1.07, "guest's Bader volume, Å³": 25.2, "quanta of the guest's vibrations, meV": [11, 11, 23], "relaxation volume, Å³": 24.3, "strain energy of the fixed cell, eV": 0.13, "atoms around the guest (x y z from it, Å)": "Al -0.87 -1.69 -1.69; Al -0.87 1.69 -1.69; Al -0.87 -1.69 1.69; Al -0.87 1.69 1.69; Au 3.20 0.00 0.00; Al 2.55 -1.71 -1.71; Al 2.55 1.71 -1.71; Al 2.55 -1.71 1.71"}, "other low forms": [{"static energy over that form, eV": {"r²SCAN": 0.22, "r²SCAN+rVV10": 0.22, "PBEsol": 0.09, "RPBE": 0.05}, "in r²SCAN": {"form": "The guest lies 1.67 Å from the nearest site, which is one of Al. Sites with no atom of their own within 0.7 Å: Al (1.7 Å from the guest), Al (1.7 Å from the guest). An atom of Al (2.3 Å from the guest) lies off the sites, or shares one. An atom of Al (2.3 Å from the guest) lies off the sites, or shares one.", "guest's nearest atoms' distances, Å": {"Al": [2.26, 2.26], "Au": [2.46, 2.85]}, "guest's Bader charge, e": -0.92, "guest's Bader volume, Å³": 20.1, "quanta of the guest's vibrations, meV": [17, 33, 37], "relaxation volume, Å³": 25.1, "strain energy of the fixed cell, eV": 0.13, "atoms around the guest (x y z from it, Å)": "Al 0.15 1.14 -1.95; Al 0.15 1.14 1.95; Au -2.17 -1.17 0.00; Au 1.42 2.46 0.00; Al -0.37 -2.46 -1.59; Al -0.37 -2.46 1.59; Al 2.83 0.69 -1.54; Al 2.83 0.69 1.54; Au 1.20 -0.86 -3.05; Au 1.20 -0.86 3.05"}}]}, "at the Al vacancy": {"lone vacancy's formation energy, eV": {"r²SCAN": 1.92, "r²SCAN+rVV10": 2.01, "PBEsol": 1.94, "RPBE": 1.5}, "solution energy, with the making of the vacancy, eV": {"from Cl₂ gas": {"static": {"r²SCAN": 1.89, "r²SCAN+rVV10": 1.77, "PBEsol": 1.77, "RPBE": 1.98}, "with zero-point energies": {"r²SCAN": 1.9, "r²SCAN+rVV10": 1.78, "PBEsol": 1.78, "RPBE": 1.99}}, "from HCl, leaving H₂": {"static": {"r²SCAN": 2.87, "r²SCAN+rVV10": 2.74, "PBEsol": 2.71, "RPBE": 2.89}, "with zero-point energies": {"r²SCAN": 2.85, "r²SCAN+rVV10": 2.72, "PBEsol": 2.68, "RPBE": 2.87}}}, "binding energy, eV": {"static": {"r²SCAN": 2.27, "r²SCAN+rVV10": 2.35, "PBEsol": 2.37, "RPBE": 2.03}, "with zero-point energies": {"r²SCAN": 2.26, "r²SCAN+rVV10": 2.35, "PBEsol": 2.37, "RPBE": 2.03}}, "agreement": "r²SCAN, r²SCAN+rVV10, PBEsol and RPBE put the static binding energy from 2.03 to 2.37 eV, a spread of 15% of r²SCAN's value.", "log₁₀ of the vacancies per host atom that would trap half of the guests": {"100 °C": {"r²SCAN": -30.1, "r²SCAN+rVV10": -31.3, "PBEsol": -31.6, "RPBE": -26.9}, "400 °C": {"r²SCAN": -16.5, "r²SCAN+rVV10": -17.1, "PBEsol": -17.3, "RPBE": -14.6}, "800 °C": {"r²SCAN": -10.1, "r²SCAN+rVV10": -10.6, "PBEsol": -10.6, "RPBE": -8.9}}, "in r²SCAN": {"form": "The guest is on a site of Al, 0.0 Å from its centre.", "guest's nearest atoms' distances, Å": {"Au": [2.75, 2.75, 2.75, 2.75], "Al": [3.11, 3.11, 3.11, 3.11, 3.11, 3.11]}, "guest's Bader charge, e": -0.55, "guest's Bader volume, Å³": 20.9, "quanta of the guest's vibrations, meV": [16, 16, 16], "relaxation volume, Å³": 8.5, "strain energy of the fixed cell, eV": 0.02, "atoms around the guest (x y z from it, Å)": "Au 1.59 1.59 1.59; Au -1.59 -1.59 1.59; Au 1.59 -1.59 -1.59; Au -1.59 1.59 -1.59; Al 0.00 -3.11 0.00; Al 0.00 3.11 0.00; Al -3.11 0.00 0.00; Al 3.11 0.00 0.00; Al 0.00 0.00 -3.11; Al 0.00 0.00 3.11"}}, "at the Au vacancy": {"lone vacancy's formation energy, eV": {"r²SCAN": 3.09, "r²SCAN+rVV10": 3.07, "PBEsol": 2.85, "RPBE": 2.63}, "solution energy, with the making of the vacancy, eV": {"from Cl₂ gas": {"static": {"r²SCAN": 2.43, "r²SCAN+rVV10": 2.3, "PBEsol": 2.5, "RPBE": 2.81}, "with zero-point energies": {"r²SCAN": 2.42, "r²SCAN+rVV10": 2.3, "PBEsol": 2.5, "RPBE": 2.81}}, "from HCl, leaving H₂": {"static": {"r²SCAN": 3.4, "r²SCAN+rVV10": 3.27, "PBEsol": 3.44, "RPBE": 3.72}, "with zero-point energies": {"r²SCAN": 3.37, "r²SCAN+rVV10": 3.23, "PBEsol": 3.4, "RPBE": 3.69}}}, "binding energy, eV": {"static": {"r²SCAN": 2.9, "r²SCAN+rVV10": 2.87, "PBEsol": 2.54, "RPBE": 2.33}, "with zero-point energies": {"r²SCAN": 2.91, "r²SCAN+rVV10": 2.89, "PBEsol": 2.56, "RPBE": 2.34}}, "agreement": "r²SCAN, r²SCAN+rVV10, PBEsol and RPBE put the static binding energy from 2.33 to 2.90 eV, a spread of 20% of r²SCAN's value.", "log₁₀ of the vacancies per host atom that would trap half of the guests": {"100 °C": {"r²SCAN": -40.1, "r²SCAN+rVV10": -39.8, "PBEsol": -35.3, "RPBE": -32.3}, "400 °C": {"r²SCAN": -22.6, "r²SCAN+rVV10": -22.5, "PBEsol": -19.9, "RPBE": -18.3}, "800 °C": {"r²SCAN": -14.5, "r²SCAN+rVV10": -14.4, "PBEsol": -12.8, "RPBE": -11.7}}, "in r²SCAN": {"form": "The guest is on a site of Au, 0.3 Å from its centre.", "guest's nearest atoms' distances, Å": {"Al": [2.65, 2.65, 2.94, 2.94, 2.94, 2.94, 3.16, 3.16]}, "guest's Bader charge, e": -1.05, "guest's Bader volume, Å³": 26.5, "quanta of the guest's vibrations, meV": [6, 7, 10], "relaxation volume, Å³": 11.3, "strain energy of the fixed cell, eV": 0.03, "atoms around the guest (x y z from it, Å)": "Al -1.67 -1.46 -1.46; Al 1.67 -1.46 -1.46; Al -1.69 1.90 -1.47; Al 1.69 1.90 -1.47; Al -1.69 -1.47 1.90; Al 1.69 -1.47 1.90; Al -1.68 1.89 1.89; Al 1.68 1.89 1.89"}}}, "notes_on_the_results": {"doubts": ["In the lowest interstitial at least one of the host's atoms has left its own site, which may take a high barrier. The values assume that such an atom stays near, though it may go off altogether and leave the guest with a vacancy. By the quicker settings, the guest in the undisturbed crystal lies about 0.8 eV higher, and would have a higher solution energy, a stronger binding to vacancies and perhaps a lower barrier, by up to that much.", "At the guest at the Au vacancy the guest is hardly held in one direction, so it was given a force constant of 0.3 eV/Å² there, and its entropy is rough."]}, "run_times": ["a perfect crystal, relaxed in r²SCAN in VASP, 4 runs (1 to 3 atoms): 50 to 234 s each on 32 vCPUs (AMD EPYC, Intel Xeon).", "a perfect crystal, relaxed in PBEsol in VASP, 3 runs (1 to 3 atoms): 27 to 57 s each on 32 vCPUs (AMD EPYC).", "a perfect crystal, relaxed in RPBE in VASP, 3 runs (1 to 3 atoms): 27 to 71 s each on 32 vCPUs (AMD EPYC).", "a perfect crystal, relaxed in r²SCAN+rVV10 in VASP, 3 runs (1 to 3 atoms): 52 to 129 s each on 32 vCPUs (AMD EPYC).", "a reference gas, relaxed in r²SCAN in VASP, with its vibrations, 3 runs (2 atoms): 197 to 272 s each on 16 vCPUs (AMD EPYC).", "a reference gas, relaxed in PBEsol in VASP, with its vibrations, 3 runs (2 atoms): 118 to 195 s each on 16 vCPUs (AMD EPYC).", "a reference gas, relaxed in RPBE in VASP, with its vibrations, 3 runs (2 atoms): 90 to 118 s each on 16 vCPUs (AMD EPYC).", "a reference gas, relaxed in r²SCAN+rVV10 in VASP, with its vibrations, 3 runs (2 atoms): 550 to 918 s each on 16 vCPUs (AMD EPYC).", "single points in r²SCAN and r²SCAN+rVV10 in VASP, with Bader charges by critic2, and r²SCAN's levels on the fine mesh, 13 runs (95 to 97 atoms): 809 to 4,424 s each on 32 vCPUs (AMD EPYC, Intel Xeon).", "a PBEsol single point in VASP, on the coarse mesh, 13 runs (95 to 97 atoms): 209 to 503 s each on 16 vCPUs (AMD EPYC, Intel Xeon).", "a RPBE single point in VASP, on the coarse mesh, 13 runs (95 to 97 atoms): 238 to 432 s each on 16 vCPUs (AMD EPYC, Intel Xeon).", "a search for forms and paths with the learned potential PET-MAD-S 1.6, which only proposes structures (97 atoms): 448 s on 8 vCPUs (AMD EPYC).", "a search for forms and paths with the learned potential PET-OMat-S 1.0, which only proposes structures (97 atoms): 797 s on 8 vCPUs (AMD EPYC).", "the choice of the next runs, with any further paths from the learned potential PET-MAD-S 1.6, 12 runs: 2 to 5 s each on 4 vCPUs (AMD EPYC, Intel Xeon).", "a r²SCAN single point in VASP, to screen a proposed structure, 43 runs (95 to 97 atoms): 217 to 547 s each on 16 vCPUs (AMD EPYC, Intel Xeon).", "a r²SCAN relaxation in VASP, with the guest's force constants, 12 runs (96 to 97 atoms): 857 to 2,235 s each on 32 vCPUs (AMD EPYC, Intel Xeon).", "a r²SCAN search for a saddle in VASP, with the guest's force constants and a descent to its ends, 6 runs (97 atoms): 1,312 to 3,657 s each on 32 vCPUs (AMD EPYC, Intel Xeon).", "PBEsol single points in VASP, with and without spin, 4 runs (96 to 97 atoms): 570 to 753 s each on 16 vCPUs (AMD EPYC, Intel Xeon).", "a search for single sites' forms with the learned potential PET-MAD-S 1.6, which only proposes structures, 2 runs (95 atoms): 153 to 344 s each on 4 vCPUs (AMD EPYC, Intel Xeon).", "a search for single sites' forms with the learned potential PET-OMat-S 1.0, which only proposes structures, 2 runs (95 atoms): 200 to 285 s each on 4 vCPUs (AMD EPYC).", "a r²SCAN relaxation in VASP, 2 runs (95 atoms): 561 to 625 s each on 32 vCPUs (AMD EPYC).", "a search for the guest's forms at a vacancy with the learned potential PET-MAD-S 1.6, which only proposes structures, 4 runs (96 atoms): 127 to 239 s each on 8 vCPUs (Intel Xeon).", "a search for the guest's forms at a vacancy with the learned potential PET-OMat-S 1.0, which only proposes structures, 2 runs (96 atoms): 123 to 131 s each on 8 vCPUs (Intel Xeon)."]}